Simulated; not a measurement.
{"formula": "Ba2SiAs2", "space_group": "P2_1/c", "property": "orbital make-up of the electronic states", "method": {"name": "r²SCAN+rVV10, with Löwdin's projections of the states", "program": "our DFT code", "known_error": "In our tests on 61 crystals, our DFT code and VASP agreed within 0.05 eV on a centre and 1 point on a share nine times in ten, but another choice of orbitals often changes a share by 10 to 60% of itself, and typically moves a centre by 0.1 eV, or by 0.3 for an early metal's d and 0.7 for a metal's p."}, "notes": ["Our DFT code projects the states on free atoms' orbitals, made orthogonal by Löwdin's method, and our own script averages over energy, so counts and shares are approximate.", "A shell's centre is the mean energy of the middle 80% of its filled states, over all its element's atoms, and its marks are the means around their 10% and 90% points. Its count includes its share of the bonds, so a formally empty shell has one too.", "Energies are from the valence-band top, and states are counted down to −17 eV. A shell may have gaps between its marks, so its centre is a mean and needn't be a level. Weight in a distant band can pull a mark far out, and the centre too.", "The shares of the highest filled and the lowest empty state are means over any states that are degenerate with them. Those within 0.3 eV can differ, since a flatter band nearby can outweigh that state.", "The rest of the states lies in shells that aren't named, such as most elements' outer s, or in no orbital, as between the atoms. Most metals' empty p shells aren't projected on, so their neighbours' counts and shares take in part of that weight.", "The empty d shell of Ba is projected on for the shares, and not for the counts.", "The d shell of Ba is wide enough to take in part of the neighbours' states, so its weight in the filled states can be too high.", "These states are calculated without spin–orbit coupling, which would split Ba 5p."], "caution": "The crystal's structure or ground state is in some doubt; see the notes after the results.", "structure": {"cell": {"a": 8.71, "b": 9.662, "c": 7.59, "beta": 106.39}, "sites": [["Ba", "4e", 0.0046, 0.1458, 0.2621], ["Ba", "4e", 0.4864, 0.6636, 0.104], ["Si", "4e", 0.3651, 0.0132, 0.965], ["As", "4e", 0.2408, 0.5936, 0.6614], ["As", "4e", 0.2454, 0.0969, 0.6733]], "relaxed_in": "r²SCAN+rVV10", "starting_structure": "a guess, made by putting other elements into another crystal's structure, and relaxing or resizing it with learned potentials"}, "values": {"filled_shells": {"Ba 5p": {"electrons_per_atom": 6.0, "centre_eV": -13.57, "lower_mark_eV": -14.0, "upper_mark_eV": -12.7}, "Si 3p": {"electrons_per_atom": 2.9, "centre_eV": null, "lower_mark_eV": null, "upper_mark_eV": -1.1}, "As 4s": {"electrons_per_atom": 1.7, "centre_eV": -10.23, "lower_mark_eV": -12.2, "upper_mark_eV": -6.2}, "As 4p": {"electrons_per_atom": 4.5, "centre_eV": -2.07, "lower_mark_eV": -4.9, "upper_mark_eV": -1.0}}, "shares_within_0.3_eV_of_the_valence_band_top_percent": {"As 4p": 51, "Ba 5d": 24, "Si 3p": 19, "the rest": 5}, "shares_within_0.3_eV_of_the_conduction_band_bottom_percent": {"Ba 5d": 45, "Si 3p": 27, "As 4p": 19, "As 4s": 3, "the rest": 6}, "shares_of_the_highest_filled_state_percent": {"As 4p": 61, "Ba 5d": 20, "Si 3p": 14, "the rest": 5}, "shares_of_the_lowest_empty_state_percent": {"Ba 5d": 52, "Si 3p": 25, "As 4p": 15, "As 4s": 3, "the rest": 5}}, "ground_state": {"method": "r²SCAN+rVV10", "program": "our DFT code", "energy_above_hull_meV_per_atom": 0, "magnetic_order": "none"}, "notes_on_the_results": {"notes": ["Part of Si 3p lies far down, among the s bands, which pull its lower mark down to −10.6 eV, and can pull its centre too, which comes out at −4.05 eV, so neither is given as a value.", "The highest energy at which Ba 5p holds most of the states is −13.09 eV, and the next band begins 1.15 eV above that.", "The remaining notes are on the crystal's structure and ground state.", "At its size, the gap in r²SCAN+rVV10 is typically 20 to 40% too narrow, by our tests, and can be under half the real one."]}, "run_times": {"this_property": ["Our DFT code, r²SCAN+rVV10 single point with density of states, 2 runs (20 atoms, 48 k-points, 336-point k-mesh for the density of states): 78 s to 1.7 min each on 16 vCPUs (AMD EPYC).", "Of these, the runs added for the analysis of the shells (methods run: r²SCAN+rVV10) used 27 vCPU-minutes.", "Of these, the runs added for the analysis of the band edges (methods run: r²SCAN+rVV10) used 21 vCPU-minutes.", "A calculation may also rest on runs that weren't added for it."]}}